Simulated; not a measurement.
{"series": "Thermal ALD on Ni₂Al₃(10-11) with Al(N(CH3)2)3 and then H2", "what_changes": "the metal's precursor", "about": "These values are gathered from the members' own records, and the series may have further members that aren't given here. A pair of members is compared in the methods that have both. The methods disagree on it if two put it in opposite orders, each by more than any stated margin, and it's otherwise too close to tell if one is within that margin. Signs are counted likewise. A percentage is null where the mean size is within the margin. Agreement between methods doesn't show that they're right.", "quantities": [{"quantity": "the lowest temperature at which the precursor by itself goes on depositing its metal, or a carbide, nitride, oxide or phosphide of it, in K", "methods_and_checks": ["Our own mean-field simulations of thermal ALD on one face of the film, every 25 °C from 50 to 650 °C, with rate constants from plane-wave DFT: rev-vdW-DF2's structures and vibrations, and each functional's single points. Doses are 10 Pa of the precursor for 2 s and 100 Pa of each co-reactant for 10 s. optB88-vdW is close kin to rev-vdW-DF2, and RPBE has no dispersion, which can give a molecule a false barrier to landing. The model has only the film's own surface and buries free carbon only where a quantity says so, so it can miss the decomposition that ends a real window. It assumes that by-products never return, so that an uphill cycle can run, that a dose of Si or B limits itself, and that just one layer of a compound film can react in a cycle, and mixes freely. It also assumes that H and a co-reactant's own species don't crowd the precursor's, though in DFT's layers they do. Many windows rest on that, so a note gives rev-vdW-DF2's value with shared crowding where it differs. Each cycle has its own list of steps, whose choice can change a carbon-bearing precursor's growth hundreds of times, and decide whether there is any. A full layer can jam, since a step's products need their whole size in it, which can give a false lack of growth. Growth can be very sensitive to those sizes: making one residue 7% smaller cut one cycle's a hundredfold, and giving fragments that differ only in H their own sizes, in place of one, moved some onsets by over 200 K, in several functionals alike. Growth counts as the film's where it's near its composition, the precursor doesn't go on depositing with its residues, and no one foreign solid stays favoured, with over one atom a nm² of its foreign elements on the face, through all the doses (in unlimited growth, the precursor's) of the last cycle, or of most of the last ones where they swing. One usually is after some dose, so a real film may be impure. Growth doesn't count as self-limited where a longer dose of the precursor, or of a co-reactant with Al or Zn, was found to raise the deposit steeply, to several layers. All four functionals put every checked deposition from a halide, a carbonyl or RuO4 too far uphill, by about half of its enthalpy's mean size, so a lack of growth, or etching, may be false even where they agree. This model missed our pass mark against published processes (70% of each outcome right, and temperatures within 50 K, better than guessing their median and 75% in order). So did an earlier version, whose cases guided its changes. It ran at its own doses, on flat faces, and is fitted to no case, but wasn't built blind to any. Growth counted, self-limited or not, at any temperature that the paper tried, unless one foreign solid stayed favoured. The figures are rev-vdW-DF2's. Its new cases are too few for a pass. Of 6 processes that grew the metal, it grew it in 3, but all of those are just old cases with one more dose. In 6 that grew an oxide or a nitride, it grew no metal, but nothing else either. For 7 precursors, its temperatures of decomposition were a mean 219 K from the published ones (42% of the absolute temperature; +162 K with its sign), or 120 K (23%; +40 K) if their carbon can become graphite, against 85 K for guessing their median. Many of the published ones are only upper bounds, and one is disputed. On the old cases, which are no test of the changes, it grew the metal in 19 of the 24 that did (RPBE in 4, and rev-vdW-DF2 in 2 if every adsorbate crowds every other), and wrongly in 3 of the 11 that didn't. It was off by 78 K (16%; +58 K) in 18 lowest reported temperatures of growth, against 47 K for guessing, and by 267 K (50%; +255 K) in 8 of decomposition, or 126 K (24%; +37 K) with graphite, against 86 K. Temperatures outside 50 to 650 °C count as those ends, and without graphite 9 of the 15 precursors didn't decompose below 650 °C. Most of the processes that grew the metal burn the ligands of Ru, Rh or Ir, and none confirms the model's growth from a chloride, or of a silicide or an aluminide. The model also missed our pass mark on published processes for Co, Cu, Ni, Pt, W and four nitrides, with no silicide or aluminide among them. They were listed beforehand, but the model was then changed after runs on closely related cycles, and a few weren't calculated. In rev-vdW-DF2 it grew the metal in 13 of 15 that did (7 if every adsorbate crowds every other, and 4 in RPBE), though two of those were only a Cu precursor's own decomposition. The count stayed at 13 until more of nitrogen's steps were added, which made it 14, but that came after these results had been seen, so the gain is no test. It grew the metal in just 2 of 12 more that had been set aside as poorer tests. It grew a conducting nitride in 2 of 10 that did, and only from 450 °C. Of 28 that gave an oxide, another nitride or nothing, it wrongly grew the conductor in 11 (4 with that crowding), and nothing in 14. With O₂ or O₃ as the only co-reactant, all 12 processes of Co, Cu, Ni and W really gave oxides, but it gave the metal in 7. It was off by a mean 122 K (23% of the absolute temperature; +89 K with its sign) in 11 lowest reported temperatures of growth, most of all on the nitrides, against 79 K for guessing their median. In 11 temperatures of decomposition, many only bounds and none on Cu or Ni, it was off by 264 K (51%; +264 K), or 135 K (26%; +84 K) with graphite, against 66 K. Those figures count as 650 °C the 2 that didn't grow below that, and the 7 that didn't decompose (1 with graphite)."], "members": [{"member": "Ni(CH2CHCH2)2", "note": "With shared crowding, 648 K. Any metal from the precursor by itself grows at this compound face's rates, though it would soon cover the face, so such growth may be false. As the precursor lands, a ligand already lets go of much of its hold on the metal, so its binding includes that, and its first barriers aren't those of the whole molecule. Whether a search finds such a form is partly chance, and can make similar precursors' binding differ by over 2 eV. The precursor's carbon has no sink in the model's main runs, so any that stays shuts the face, and limits the growth by assumption. A lack of deposition by the precursor alone, or a window's upper end, is therefore no sign that it's stable. In the other limit, if its carbon can also become graphite with no barrier, which may be too easy, the precursor alone first goes on depositing at 375 °C in rev-vdW-DF2. Only bare C atoms and chains become graphite, so any other fragments can jam the face, and delay that by over 100 K.", "rev-vdW-DF2": 773.0, "optB88-vdW": 798.0}, {"member": "Ni(CH2CHCH2)Cp", "note": "No temperature can be given in RPBE. Any metal from the precursor by itself grows at this compound face's rates, though it would soon cover the face, so such growth may be false. The precursor's carbon has no sink in the model's main runs, so any that stays shuts the face, and limits the growth by assumption. A lack of deposition by the precursor alone, or a window's upper end, is therefore no sign that it's stable. Only bare C atoms and chains become graphite, so any other fragments can jam the face, and delay that by over 100 K."}, {"member": "Ni(CO)4", "note": "No temperature can be given in RPBE. Perhaps lower in optB88-vdW. With shared crowding, 373 K. Any metal from the precursor by itself grows at this compound face's rates, though it would soon cover the face, so such growth may be false. The precursor's carbon has no sink in the model's main runs, so any that stays shuts the face, and limits the growth by assumption. A lack of deposition by the precursor alone, or a window's upper end, is therefore no sign that it's stable. In the other limit, if its carbon can also become graphite with no barrier, which may be too easy, the precursor alone first goes on depositing at 75 °C in rev-vdW-DF2. Only bare C atoms and chains become graphite, so any other fragments can jam the face, and delay that by over 100 K.", "rev-vdW-DF2": 348.0, "r²SCAN+rVV10": 398.0}, {"member": "Ni(EtCp)2", "note": "No temperature can be given in rev-vdW-DF2, r²SCAN+rVV10, optB88-vdW and RPBE. With shared crowding, 873 K. The precursor's carbon has no sink in the model's main runs, so any that stays shuts the face, and limits the growth by assumption. A lack of deposition by the precursor alone, or a window's upper end, is therefore no sign that it's stable. In the other limit, if its carbon can also become graphite with no barrier, which may be too easy, the precursor alone first goes on depositing at 400 °C in rev-vdW-DF2. Only bare C atoms and chains become graphite, so any other fragments can jam the face, and delay that by over 100 K."}, {"member": "Ni(Me-amd)2", "note": "No temperature can be given in r²SCAN+rVV10 and optB88-vdW. With shared crowding, none. Any metal from the precursor by itself grows at this compound face's rates, though it would soon cover the face, so such growth may be false. As the precursor lands, a ligand already lets go of much of its hold on the metal, so its binding includes that, and its first barriers aren't those of the whole molecule. Whether a search finds such a form is partly chance, and can make similar precursors' binding differ by over 2 eV. The precursor's carbon has no sink in the model's main runs, so any that stays shuts the face, and limits the growth by assumption. A lack of deposition by the precursor alone, or a window's upper end, is therefore no sign that it's stable. In the other limit, if its carbon can also become graphite with no barrier, which may be too easy, the precursor alone first goes on depositing at 100 °C in rev-vdW-DF2. Only bare C atoms and chains become graphite, so any other fragments can jam the face, and delay that by over 100 K. Near or below the simulated amounts of C* and N*, DFT's layers rebuild the face or react, so their saturation is unsure, and a real face may go on reacting.", "rev-vdW-DF2": 373.0, "RPBE": 373.0}, {"member": "Ni(PF3)4", "note": "None up to 923 K in rev-vdW-DF2, r²SCAN+rVV10, optB88-vdW and RPBE."}, {"member": "Ni(acac)2", "note": "No temperature can be given in rev-vdW-DF2, r²SCAN+rVV10, optB88-vdW and RPBE. As the precursor lands, a ligand already lets go of much of its hold on the metal, so its binding includes that, and its first barriers aren't those of the whole molecule. Whether a search finds such a form is partly chance, and can make similar precursors' binding differ by over 2 eV. The precursor's carbon has no sink in the model's main runs, so any that stays shuts the face, and limits the growth by assumption. A lack of deposition by the precursor alone, or a window's upper end, is therefore no sign that it's stable. In the other limit, if its carbon can also become graphite with no barrier, which may be too easy, the precursor alone still stops up to 650 °C in rev-vdW-DF2. Other residues, or fragments that don't reach bare C, can still shut the face, so that is no sign of stability either. Near or below the simulated amounts of O*, DFT's layers rebuild the face or react, so their saturation is unsure, and a real face may go on reacting."}, {"member": "Ni(dmap)2", "note": "Any metal from the precursor by itself grows at this compound face's rates, though it would soon cover the face, so such growth may be false. As the precursor lands, a ligand already lets go of much of its hold on the metal, so its binding includes that, and its first barriers aren't those of the whole molecule. Whether a search finds such a form is partly chance, and can make similar precursors' binding differ by over 2 eV. The precursor's carbon has no sink in the model's main runs, so any that stays shuts the face, and limits the growth by assumption. A lack of deposition by the precursor alone, or a window's upper end, is therefore no sign that it's stable. In the other limit, if its carbon can also become graphite with no barrier, which may be too easy, the precursor alone first goes on depositing at 225 °C in rev-vdW-DF2. Only bare C atoms and chains become graphite, so any other fragments can jam the face, and delay that by over 100 K. Near or below the simulated amounts of O*, DFT's layers rebuild the face or react, so their saturation is unsure, and a real face may go on reacting.", "rev-vdW-DF2": 523.0, "r²SCAN+rVV10": 798.0, "optB88-vdW": 673.0, "RPBE": 473.0}, {"member": "Ni(iPr-amd)2", "note": "No temperature can be given in rev-vdW-DF2, r²SCAN+rVV10, optB88-vdW and RPBE. At 575 to 625 °C in rev-vdW-DF2; 575 to 625 °C in optB88-vdW the deposit rises in step with the precursor's dose, though the precursor alone deposits almost nothing. That run has only the shared steps, and may crowd the precursor's own O, N or Si differently, so either result may be false. As the precursor lands, a ligand already lets go of much of its hold on the metal, so its binding includes that, and its first barriers aren't those of the whole molecule. Whether a search finds such a form is partly chance, and can make similar precursors' binding differ by over 2 eV. The precursor's carbon has no sink in the model's main runs, so any that stays shuts the face, and limits the growth by assumption. A lack of deposition by the precursor alone, or a window's upper end, is therefore no sign that it's stable. In the other limit, if its carbon can also become graphite with no barrier, which may be too easy, the precursor alone still stops up to 650 °C in rev-vdW-DF2. Other residues, or fragments that don't reach bare C, can still shut the face, so that is no sign of stability either. Near or below the simulated amounts of N*, DFT's layers rebuild the face or react, so their saturation is unsure, and a real face may go on reacting."}, {"member": "Ni(iPr-dad)2", "note": "No temperature can be given in rev-vdW-DF2, r²SCAN+rVV10, optB88-vdW and RPBE. As the precursor lands, a ligand already lets go of much of its hold on the metal, so its binding includes that, and its first barriers aren't those of the whole molecule. Whether a search finds such a form is partly chance, and can make similar precursors' binding differ by over 2 eV. The precursor's carbon has no sink in the model's main runs, so any that stays shuts the face, and limits the growth by assumption. A lack of deposition by the precursor alone, or a window's upper end, is therefore no sign that it's stable. In the other limit, if its carbon can also become graphite with no barrier, which may be too easy, the precursor alone still stops up to 650 °C in rev-vdW-DF2. Other residues, or fragments that don't reach bare C, can still shut the face, so that is no sign of stability either."}, {"member": "Ni(tmeda)Cl2", "note": "No temperature can be given in rev-vdW-DF2, r²SCAN+rVV10, optB88-vdW and RPBE. As the precursor lands, a ligand already lets go of much of its hold on the metal, so its binding includes that, and its first barriers aren't those of the whole molecule. Whether a search finds such a form is partly chance, and can make similar precursors' binding differ by over 2 eV. The precursor's carbon has no sink in the model's main runs, so any that stays shuts the face, and limits the growth by assumption. A lack of deposition by the precursor alone, or a window's upper end, is therefore no sign that it's stable. In the other limit, if its carbon can also become graphite with no barrier, which may be too easy, the precursor alone still stops up to 650 °C in rev-vdW-DF2. Other residues, or fragments that don't reach bare C, can still shut the face, so that is no sign of stability either. Each functional takes free Ni(tmeda)Cl2 at its own lowest spin, with 0 unpaired electrons in rev-vdW-DF2, but 2 in r²SCAN+rVV10 and 2 in RPBE. On the face they all began from rev-vdW-DF2's spin, so one that favours another may bind it too weakly, by up to several tenths of an eV."}, {"member": "NiCl2", "note": "For this halide the functionals may err downhill. rev-vdW-DF2's enthalpy of NiCl2(g) → Ni(s) + Cl2(g) at 25 °C is 0.29 eV, 63% under CCSD(T)'s 0.78 (which uses the metal's measured sublimation), and optB88-vdW's is near it. So their growth, above all by the precursor alone, may be false or begin too cold. Any metal from the precursor by itself grows at this compound face's rates, though it would soon cover the face, so such growth may be false. In rev-vdW-DF2 NiCl2's dose is over 10,000 times its vapour pressure at 50 to 275 °C, so it would probably just condense there. The model doesn't let it, so any growth there may be false.", "rev-vdW-DF2": 473.0, "r²SCAN+rVV10": 923.0, "optB88-vdW": 573.0, "RPBE": 898.0}, {"member": "NiCp(NO)", "note": "No temperature can be given in rev-vdW-DF2, r²SCAN+rVV10 and optB88-vdW. Any metal from the precursor by itself grows at this compound face's rates, though it would soon cover the face, so such growth may be false. The precursor's carbon has no sink in the model's main runs, so any that stays shuts the face, and limits the growth by assumption. A lack of deposition by the precursor alone, or a window's upper end, is therefore no sign that it's stable. In the other limit, if its carbon can also become graphite with no barrier, which may be too easy, the precursor alone still stops up to 650 °C in rev-vdW-DF2. Other residues, or fragments that don't reach bare C, can still shut the face, so that is no sign of stability either. Near or below the simulated amounts of N* and O*, DFT's layers rebuild the face or react, so their saturation is unsure, and a real face may go on reacting.", "RPBE": 923.0}, {"member": "NiCp2", "note": "No temperature can be given in rev-vdW-DF2, r²SCAN+rVV10, optB88-vdW and RPBE. The precursor's carbon has no sink in the model's main runs, so any that stays shuts the face, and limits the growth by assumption. A lack of deposition by the precursor alone, or a window's upper end, is therefore no sign that it's stable. In the other limit, if its carbon can also become graphite with no barrier, which may be too easy, the precursor alone first goes on depositing at 450 °C in rev-vdW-DF2. Only bare C atoms and chains become graphite, so any other fragments can jam the face, and delay that by over 100 K."}]}, {"quantity": "the lowest temperature at which one dose of the precursor by itself leaves a C atom a nm² in broken ligands, in K", "methods_and_checks": ["Our own mean-field simulations of thermal ALD on one face of the film, every 25 °C from 50 to 650 °C, with rate constants from plane-wave DFT: rev-vdW-DF2's structures and vibrations, and each functional's single points. Doses are 10 Pa of the precursor for 2 s and 100 Pa of each co-reactant for 10 s. optB88-vdW is close kin to rev-vdW-DF2, and RPBE has no dispersion, which can give a molecule a false barrier to landing. The model has only the film's own surface and buries free carbon only where a quantity says so, so it can miss the decomposition that ends a real window. It assumes that by-products never return, so that an uphill cycle can run, that a dose of Si or B limits itself, and that just one layer of a compound film can react in a cycle, and mixes freely. It also assumes that H and a co-reactant's own species don't crowd the precursor's, though in DFT's layers they do. Many windows rest on that, so a note gives rev-vdW-DF2's value with shared crowding where it differs. Each cycle has its own list of steps, whose choice can change a carbon-bearing precursor's growth hundreds of times, and decide whether there is any. A full layer can jam, since a step's products need their whole size in it, which can give a false lack of growth. Growth can be very sensitive to those sizes: making one residue 7% smaller cut one cycle's a hundredfold, and giving fragments that differ only in H their own sizes, in place of one, moved some onsets by over 200 K, in several functionals alike. Growth counts as the film's where it's near its composition, the precursor doesn't go on depositing with its residues, and no one foreign solid stays favoured, with over one atom a nm² of its foreign elements on the face, through all the doses (in unlimited growth, the precursor's) of the last cycle, or of most of the last ones where they swing. One usually is after some dose, so a real film may be impure. Growth doesn't count as self-limited where a longer dose of the precursor, or of a co-reactant with Al or Zn, was found to raise the deposit steeply, to several layers. All four functionals put every checked deposition from a halide, a carbonyl or RuO4 too far uphill, by about half of its enthalpy's mean size, so a lack of growth, or etching, may be false even where they agree. This model missed our pass mark against published processes (70% of each outcome right, and temperatures within 50 K, better than guessing their median and 75% in order). So did an earlier version, whose cases guided its changes. It ran at its own doses, on flat faces, and is fitted to no case, but wasn't built blind to any. Growth counted, self-limited or not, at any temperature that the paper tried, unless one foreign solid stayed favoured. The figures are rev-vdW-DF2's. Its new cases are too few for a pass. Of 6 processes that grew the metal, it grew it in 3, but all of those are just old cases with one more dose. In 6 that grew an oxide or a nitride, it grew no metal, but nothing else either. For 7 precursors, its temperatures of decomposition were a mean 219 K from the published ones (42% of the absolute temperature; +162 K with its sign), or 120 K (23%; +40 K) if their carbon can become graphite, against 85 K for guessing their median. Many of the published ones are only upper bounds, and one is disputed. On the old cases, which are no test of the changes, it grew the metal in 19 of the 24 that did (RPBE in 4, and rev-vdW-DF2 in 2 if every adsorbate crowds every other), and wrongly in 3 of the 11 that didn't. It was off by 78 K (16%; +58 K) in 18 lowest reported temperatures of growth, against 47 K for guessing, and by 267 K (50%; +255 K) in 8 of decomposition, or 126 K (24%; +37 K) with graphite, against 86 K. Temperatures outside 50 to 650 °C count as those ends, and without graphite 9 of the 15 precursors didn't decompose below 650 °C. Most of the processes that grew the metal burn the ligands of Ru, Rh or Ir, and none confirms the model's growth from a chloride, or of a silicide or an aluminide. The model also missed our pass mark on published processes for Co, Cu, Ni, Pt, W and four nitrides, with no silicide or aluminide among them. They were listed beforehand, but the model was then changed after runs on closely related cycles, and a few weren't calculated. In rev-vdW-DF2 it grew the metal in 13 of 15 that did (7 if every adsorbate crowds every other, and 4 in RPBE), though two of those were only a Cu precursor's own decomposition. The count stayed at 13 until more of nitrogen's steps were added, which made it 14, but that came after these results had been seen, so the gain is no test. It grew the metal in just 2 of 12 more that had been set aside as poorer tests. It grew a conducting nitride in 2 of 10 that did, and only from 450 °C. Of 28 that gave an oxide, another nitride or nothing, it wrongly grew the conductor in 11 (4 with that crowding), and nothing in 14. With O₂ or O₃ as the only co-reactant, all 12 processes of Co, Cu, Ni and W really gave oxides, but it gave the metal in 7. It was off by a mean 122 K (23% of the absolute temperature; +89 K with its sign) in 11 lowest reported temperatures of growth, most of all on the nitrides, against 79 K for guessing their median. In 11 temperatures of decomposition, many only bounds and none on Cu or Ni, it was off by 264 K (51%; +264 K), or 135 K (26%; +84 K) with graphite, against 66 K. Those figures count as 650 °C the 2 that didn't grow below that, and the 7 that didn't decompose (1 with graphite)."], "members": [{"member": "Ni(CH2CHCH2)2", "note": "Perhaps lower in rev-vdW-DF2, r²SCAN+rVV10 and optB88-vdW. Any metal from the precursor by itself grows at this compound face's rates, though it would soon cover the face, so such growth may be false. As the precursor lands, a ligand already lets go of much of its hold on the metal, so its binding includes that, and its first barriers aren't those of the whole molecule. Whether a search finds such a form is partly chance, and can make similar precursors' binding differ by over 2 eV. The precursor's carbon has no sink in the model's main runs, so any that stays shuts the face, and limits the growth by assumption. A lack of deposition by the precursor alone, or a window's upper end, is therefore no sign that it's stable. In the other limit, if its carbon can also become graphite with no barrier, which may be too easy, the precursor alone first goes on depositing at 375 °C in rev-vdW-DF2. Only bare C atoms and chains become graphite, so any other fragments can jam the face, and delay that by over 100 K.", "RPBE": 373.0}, {"member": "Ni(CH2CHCH2)Cp", "note": "Perhaps lower in rev-vdW-DF2, r²SCAN+rVV10, optB88-vdW and RPBE. Any metal from the precursor by itself grows at this compound face's rates, though it would soon cover the face, so such growth may be false. The precursor's carbon has no sink in the model's main runs, so any that stays shuts the face, and limits the growth by assumption. A lack of deposition by the precursor alone, or a window's upper end, is therefore no sign that it's stable. Only bare C atoms and chains become graphite, so any other fragments can jam the face, and delay that by over 100 K."}, {"member": "Ni(CO)4", "note": "None up to 923 K in RPBE. Any metal from the precursor by itself grows at this compound face's rates, though it would soon cover the face, so such growth may be false. The precursor's carbon has no sink in the model's main runs, so any that stays shuts the face, and limits the growth by assumption. A lack of deposition by the precursor alone, or a window's upper end, is therefore no sign that it's stable. In the other limit, if its carbon can also become graphite with no barrier, which may be too easy, the precursor alone first goes on depositing at 75 °C in rev-vdW-DF2. Only bare C atoms and chains become graphite, so any other fragments can jam the face, and delay that by over 100 K.", "rev-vdW-DF2": 398.0, "r²SCAN+rVV10": 473.0, "optB88-vdW": 348.0}, {"member": "Ni(EtCp)2", "note": "None up to 923 K in RPBE. Perhaps lower in rev-vdW-DF2 and optB88-vdW. The precursor's carbon has no sink in the model's main runs, so any that stays shuts the face, and limits the growth by assumption. A lack of deposition by the precursor alone, or a window's upper end, is therefore no sign that it's stable. In the other limit, if its carbon can also become graphite with no barrier, which may be too easy, the precursor alone first goes on depositing at 400 °C in rev-vdW-DF2. Only bare C atoms and chains become graphite, so any other fragments can jam the face, and delay that by over 100 K.", "r²SCAN+rVV10": 348.0}, {"member": "Ni(Me-amd)2", "note": "Perhaps lower in rev-vdW-DF2, r²SCAN+rVV10, optB88-vdW and RPBE. Any metal from the precursor by itself grows at this compound face's rates, though it would soon cover the face, so such growth may be false. As the precursor lands, a ligand already lets go of much of its hold on the metal, so its binding includes that, and its first barriers aren't those of the whole molecule. Whether a search finds such a form is partly chance, and can make similar precursors' binding differ by over 2 eV. The precursor's carbon has no sink in the model's main runs, so any that stays shuts the face, and limits the growth by assumption. A lack of deposition by the precursor alone, or a window's upper end, is therefore no sign that it's stable. In the other limit, if its carbon can also become graphite with no barrier, which may be too easy, the precursor alone first goes on depositing at 100 °C in rev-vdW-DF2. Only bare C atoms and chains become graphite, so any other fragments can jam the face, and delay that by over 100 K. Near or below the simulated amounts of C* and N*, DFT's layers rebuild the face or react, so their saturation is unsure, and a real face may go on reacting."}, {"member": "Ni(acac)2", "note": "Perhaps lower in rev-vdW-DF2, r²SCAN+rVV10, optB88-vdW and RPBE. As the precursor lands, a ligand already lets go of much of its hold on the metal, so its binding includes that, and its first barriers aren't those of the whole molecule. Whether a search finds such a form is partly chance, and can make similar precursors' binding differ by over 2 eV. The precursor's carbon has no sink in the model's main runs, so any that stays shuts the face, and limits the growth by assumption. A lack of deposition by the precursor alone, or a window's upper end, is therefore no sign that it's stable. In the other limit, if its carbon can also become graphite with no barrier, which may be too easy, the precursor alone still stops up to 650 °C in rev-vdW-DF2. Other residues, or fragments that don't reach bare C, can still shut the face, so that is no sign of stability either. Near or below the simulated amounts of O*, DFT's layers rebuild the face or react, so their saturation is unsure, and a real face may go on reacting."}, {"member": "Ni(dmap)2", "note": "None up to 923 K in RPBE. Any metal from the precursor by itself grows at this compound face's rates, though it would soon cover the face, so such growth may be false. As the precursor lands, a ligand already lets go of much of its hold on the metal, so its binding includes that, and its first barriers aren't those of the whole molecule. Whether a search finds such a form is partly chance, and can make similar precursors' binding differ by over 2 eV. The precursor's carbon has no sink in the model's main runs, so any that stays shuts the face, and limits the growth by assumption. A lack of deposition by the precursor alone, or a window's upper end, is therefore no sign that it's stable. In the other limit, if its carbon can also become graphite with no barrier, which may be too easy, the precursor alone first goes on depositing at 225 °C in rev-vdW-DF2. Only bare C atoms and chains become graphite, so any other fragments can jam the face, and delay that by over 100 K. Near or below the simulated amounts of O*, DFT's layers rebuild the face or react, so their saturation is unsure, and a real face may go on reacting.", "rev-vdW-DF2": 473.0, "r²SCAN+rVV10": 473.0, "optB88-vdW": 473.0}, {"member": "Ni(iPr-amd)2", "note": "Perhaps lower in optB88-vdW and RPBE. At 575 to 625 °C in rev-vdW-DF2; 575 to 625 °C in optB88-vdW the deposit rises in step with the precursor's dose, though the precursor alone deposits almost nothing. That run has only the shared steps, and may crowd the precursor's own O, N or Si differently, so either result may be false. As the precursor lands, a ligand already lets go of much of its hold on the metal, so its binding includes that, and its first barriers aren't those of the whole molecule. Whether a search finds such a form is partly chance, and can make similar precursors' binding differ by over 2 eV. The precursor's carbon has no sink in the model's main runs, so any that stays shuts the face, and limits the growth by assumption. A lack of deposition by the precursor alone, or a window's upper end, is therefore no sign that it's stable. In the other limit, if its carbon can also become graphite with no barrier, which may be too easy, the precursor alone still stops up to 650 °C in rev-vdW-DF2. Other residues, or fragments that don't reach bare C, can still shut the face, so that is no sign of stability either. Near or below the simulated amounts of N*, DFT's layers rebuild the face or react, so their saturation is unsure, and a real face may go on reacting.", "rev-vdW-DF2": 348.0, "r²SCAN+rVV10": 398.0}, {"member": "Ni(iPr-dad)2", "note": "None up to 923 K in RPBE. Perhaps lower in optB88-vdW. As the precursor lands, a ligand already lets go of much of its hold on the metal, so its binding includes that, and its first barriers aren't those of the whole molecule. Whether a search finds such a form is partly chance, and can make similar precursors' binding differ by over 2 eV. The precursor's carbon has no sink in the model's main runs, so any that stays shuts the face, and limits the growth by assumption. A lack of deposition by the precursor alone, or a window's upper end, is therefore no sign that it's stable. In the other limit, if its carbon can also become graphite with no barrier, which may be too easy, the precursor alone still stops up to 650 °C in rev-vdW-DF2. Other residues, or fragments that don't reach bare C, can still shut the face, so that is no sign of stability either.", "rev-vdW-DF2": 348.0, "r²SCAN+rVV10": 348.0}, {"member": "Ni(tmeda)Cl2", "note": "None up to 923 K in rev-vdW-DF2, r²SCAN+rVV10, optB88-vdW and RPBE. As the precursor lands, a ligand already lets go of much of its hold on the metal, so its binding includes that, and its first barriers aren't those of the whole molecule. Whether a search finds such a form is partly chance, and can make similar precursors' binding differ by over 2 eV. The precursor's carbon has no sink in the model's main runs, so any that stays shuts the face, and limits the growth by assumption. A lack of deposition by the precursor alone, or a window's upper end, is therefore no sign that it's stable. In the other limit, if its carbon can also become graphite with no barrier, which may be too easy, the precursor alone still stops up to 650 °C in rev-vdW-DF2. Other residues, or fragments that don't reach bare C, can still shut the face, so that is no sign of stability either. Each functional takes free Ni(tmeda)Cl2 at its own lowest spin, with 0 unpaired electrons in rev-vdW-DF2, but 2 in r²SCAN+rVV10 and 2 in RPBE. On the face they all began from rev-vdW-DF2's spin, so one that favours another may bind it too weakly, by up to several tenths of an eV."}, {"member": "NiCp(NO)", "note": "Any metal from the precursor by itself grows at this compound face's rates, though it would soon cover the face, so such growth may be false. The precursor's carbon has no sink in the model's main runs, so any that stays shuts the face, and limits the growth by assumption. A lack of deposition by the precursor alone, or a window's upper end, is therefore no sign that it's stable. In the other limit, if its carbon can also become graphite with no barrier, which may be too easy, the precursor alone still stops up to 650 °C in rev-vdW-DF2. Other residues, or fragments that don't reach bare C, can still shut the face, so that is no sign of stability either. Near or below the simulated amounts of N* and O*, DFT's layers rebuild the face or react, so their saturation is unsure, and a real face may go on reacting.", "r²SCAN+rVV10": 548.0, "optB88-vdW": 523.0, "RPBE": 548.0}, {"member": "NiCp2", "note": "None up to 923 K in RPBE. The precursor's carbon has no sink in the model's main runs, so any that stays shuts the face, and limits the growth by assumption. A lack of deposition by the precursor alone, or a window's upper end, is therefore no sign that it's stable. In the other limit, if its carbon can also become graphite with no barrier, which may be too easy, the precursor alone first goes on depositing at 450 °C in rev-vdW-DF2. Only bare C atoms and chains become graphite, so any other fragments can jam the face, and delay that by over 100 K."}]}, {"quantity": "the lowest temperature at which the precursor by itself goes on depositing if its carbon can also become graphite with no barrier, in K", "methods_and_checks": ["Our own mean-field simulations of thermal ALD on one face of the film, every 25 °C from 50 to 650 °C, with rate constants from plane-wave DFT: rev-vdW-DF2's structures and vibrations, and each functional's single points. Doses are 10 Pa of the precursor for 2 s and 100 Pa of each co-reactant for 10 s. optB88-vdW is close kin to rev-vdW-DF2, and RPBE has no dispersion, which can give a molecule a false barrier to landing. The model has only the film's own surface and buries free carbon only where a quantity says so, so it can miss the decomposition that ends a real window. It assumes that by-products never return, so that an uphill cycle can run, that a dose of Si or B limits itself, and that just one layer of a compound film can react in a cycle, and mixes freely. It also assumes that H and a co-reactant's own species don't crowd the precursor's, though in DFT's layers they do. Many windows rest on that, so a note gives rev-vdW-DF2's value with shared crowding where it differs. Each cycle has its own list of steps, whose choice can change a carbon-bearing precursor's growth hundreds of times, and decide whether there is any. A full layer can jam, since a step's products need their whole size in it, which can give a false lack of growth. Growth can be very sensitive to those sizes: making one residue 7% smaller cut one cycle's a hundredfold, and giving fragments that differ only in H their own sizes, in place of one, moved some onsets by over 200 K, in several functionals alike. Growth counts as the film's where it's near its composition, the precursor doesn't go on depositing with its residues, and no one foreign solid stays favoured, with over one atom a nm² of its foreign elements on the face, through all the doses (in unlimited growth, the precursor's) of the last cycle, or of most of the last ones where they swing. One usually is after some dose, so a real film may be impure. Growth doesn't count as self-limited where a longer dose of the precursor, or of a co-reactant with Al or Zn, was found to raise the deposit steeply, to several layers. All four functionals put every checked deposition from a halide, a carbonyl or RuO4 too far uphill, by about half of its enthalpy's mean size, so a lack of growth, or etching, may be false even where they agree. This model missed our pass mark against published processes (70% of each outcome right, and temperatures within 50 K, better than guessing their median and 75% in order). So did an earlier version, whose cases guided its changes. It ran at its own doses, on flat faces, and is fitted to no case, but wasn't built blind to any. Growth counted, self-limited or not, at any temperature that the paper tried, unless one foreign solid stayed favoured. The figures are rev-vdW-DF2's. Its new cases are too few for a pass. Of 6 processes that grew the metal, it grew it in 3, but all of those are just old cases with one more dose. In 6 that grew an oxide or a nitride, it grew no metal, but nothing else either. For 7 precursors, its temperatures of decomposition were a mean 219 K from the published ones (42% of the absolute temperature; +162 K with its sign), or 120 K (23%; +40 K) if their carbon can become graphite, against 85 K for guessing their median. Many of the published ones are only upper bounds, and one is disputed. On the old cases, which are no test of the changes, it grew the metal in 19 of the 24 that did (RPBE in 4, and rev-vdW-DF2 in 2 if every adsorbate crowds every other), and wrongly in 3 of the 11 that didn't. It was off by 78 K (16%; +58 K) in 18 lowest reported temperatures of growth, against 47 K for guessing, and by 267 K (50%; +255 K) in 8 of decomposition, or 126 K (24%; +37 K) with graphite, against 86 K. Temperatures outside 50 to 650 °C count as those ends, and without graphite 9 of the 15 precursors didn't decompose below 650 °C. Most of the processes that grew the metal burn the ligands of Ru, Rh or Ir, and none confirms the model's growth from a chloride, or of a silicide or an aluminide. The model also missed our pass mark on published processes for Co, Cu, Ni, Pt, W and four nitrides, with no silicide or aluminide among them. They were listed beforehand, but the model was then changed after runs on closely related cycles, and a few weren't calculated. In rev-vdW-DF2 it grew the metal in 13 of 15 that did (7 if every adsorbate crowds every other, and 4 in RPBE), though two of those were only a Cu precursor's own decomposition. The count stayed at 13 until more of nitrogen's steps were added, which made it 14, but that came after these results had been seen, so the gain is no test. It grew the metal in just 2 of 12 more that had been set aside as poorer tests. It grew a conducting nitride in 2 of 10 that did, and only from 450 °C. Of 28 that gave an oxide, another nitride or nothing, it wrongly grew the conductor in 11 (4 with that crowding), and nothing in 14. With O₂ or O₃ as the only co-reactant, all 12 processes of Co, Cu, Ni and W really gave oxides, but it gave the metal in 7. It was off by a mean 122 K (23% of the absolute temperature; +89 K with its sign) in 11 lowest reported temperatures of growth, most of all on the nitrides, against 79 K for guessing their median. In 11 temperatures of decomposition, many only bounds and none on Cu or Ni, it was off by 264 K (51%; +264 K), or 135 K (26%; +84 K) with graphite, against 66 K. Those figures count as 650 °C the 2 that didn't grow below that, and the 7 that didn't decompose (1 with graphite)."], "members": [{"member": "Ni(CH2CHCH2)2", "note": "Any metal from the precursor by itself grows at this compound face's rates, though it would soon cover the face, so such growth may be false. As the precursor lands, a ligand already lets go of much of its hold on the metal, so its binding includes that, and its first barriers aren't those of the whole molecule. Whether a search finds such a form is partly chance, and can make similar precursors' binding differ by over 2 eV. The precursor's carbon has no sink in the model's main runs, so any that stays shuts the face, and limits the growth by assumption. A lack of deposition by the precursor alone, or a window's upper end, is therefore no sign that it's stable. In the other limit, if its carbon can also become graphite with no barrier, which may be too easy, the precursor alone first goes on depositing at 375 °C in rev-vdW-DF2. Only bare C atoms and chains become graphite, so any other fragments can jam the face, and delay that by over 100 K.", "rev-vdW-DF2": 648.0, "r²SCAN+rVV10": 698.0, "optB88-vdW": 673.0, "RPBE": 673.0}, {"member": "Ni(CH2CHCH2)Cp", "note": "With shared crowding, 798 K. Any metal from the precursor by itself grows at this compound face's rates, though it would soon cover the face, so such growth may be false. The precursor's carbon has no sink in the model's main runs, so any that stays shuts the face, and limits the growth by assumption. A lack of deposition by the precursor alone, or a window's upper end, is therefore no sign that it's stable. Only bare C atoms and chains become graphite, so any other fragments can jam the face, and delay that by over 100 K."}, {"member": "Ni(CO)4", "note": "No temperature can be given in RPBE. Perhaps lower in optB88-vdW. With shared crowding, 373 K. Any metal from the precursor by itself grows at this compound face's rates, though it would soon cover the face, so such growth may be false. The precursor's carbon has no sink in the model's main runs, so any that stays shuts the face, and limits the growth by assumption. A lack of deposition by the precursor alone, or a window's upper end, is therefore no sign that it's stable. In the other limit, if its carbon can also become graphite with no barrier, which may be too easy, the precursor alone first goes on depositing at 75 °C in rev-vdW-DF2. Only bare C atoms and chains become graphite, so any other fragments can jam the face, and delay that by over 100 K.", "rev-vdW-DF2": 348.0, "r²SCAN+rVV10": 423.0}, {"member": "Ni(EtCp)2", "note": "No temperature can be given in RPBE. With shared crowding, none. The precursor's carbon has no sink in the model's main runs, so any that stays shuts the face, and limits the growth by assumption. A lack of deposition by the precursor alone, or a window's upper end, is therefore no sign that it's stable. In the other limit, if its carbon can also become graphite with no barrier, which may be too easy, the precursor alone first goes on depositing at 400 °C in rev-vdW-DF2. Only bare C atoms and chains become graphite, so any other fragments can jam the face, and delay that by over 100 K.", "rev-vdW-DF2": 673.0, "r²SCAN+rVV10": 723.0, "optB88-vdW": 673.0}, {"member": "Ni(Me-amd)2", "note": "No temperature can be given in r²SCAN+rVV10 and optB88-vdW. With shared crowding, none. Any metal from the precursor by itself grows at this compound face's rates, though it would soon cover the face, so such growth may be false. As the precursor lands, a ligand already lets go of much of its hold on the metal, so its binding includes that, and its first barriers aren't those of the whole molecule. Whether a search finds such a form is partly chance, and can make similar precursors' binding differ by over 2 eV. The precursor's carbon has no sink in the model's main runs, so any that stays shuts the face, and limits the growth by assumption. A lack of deposition by the precursor alone, or a window's upper end, is therefore no sign that it's stable. In the other limit, if its carbon can also become graphite with no barrier, which may be too easy, the precursor alone first goes on depositing at 100 °C in rev-vdW-DF2. Only bare C atoms and chains become graphite, so any other fragments can jam the face, and delay that by over 100 K. Near or below the simulated amounts of C* and N*, DFT's layers rebuild the face or react, so their saturation is unsure, and a real face may go on reacting.", "rev-vdW-DF2": 373.0, "RPBE": 373.0}, {"member": "Ni(acac)2", "note": "No temperature can be given in rev-vdW-DF2, r²SCAN+rVV10, optB88-vdW and RPBE. As the precursor lands, a ligand already lets go of much of its hold on the metal, so its binding includes that, and its first barriers aren't those of the whole molecule. Whether a search finds such a form is partly chance, and can make similar precursors' binding differ by over 2 eV. The precursor's carbon has no sink in the model's main runs, so any that stays shuts the face, and limits the growth by assumption. A lack of deposition by the precursor alone, or a window's upper end, is therefore no sign that it's stable. In the other limit, if its carbon can also become graphite with no barrier, which may be too easy, the precursor alone still stops up to 650 °C in rev-vdW-DF2. Other residues, or fragments that don't reach bare C, can still shut the face, so that is no sign of stability either. Near or below the simulated amounts of O*, DFT's layers rebuild the face or react, so their saturation is unsure, and a real face may go on reacting."}, {"member": "Ni(dmap)2", "note": "With shared crowding, 523 K. Any metal from the precursor by itself grows at this compound face's rates, though it would soon cover the face, so such growth may be false. As the precursor lands, a ligand already lets go of much of its hold on the metal, so its binding includes that, and its first barriers aren't those of the whole molecule. Whether a search finds such a form is partly chance, and can make similar precursors' binding differ by over 2 eV. The precursor's carbon has no sink in the model's main runs, so any that stays shuts the face, and limits the growth by assumption. A lack of deposition by the precursor alone, or a window's upper end, is therefore no sign that it's stable. In the other limit, if its carbon can also become graphite with no barrier, which may be too easy, the precursor alone first goes on depositing at 225 °C in rev-vdW-DF2. Only bare C atoms and chains become graphite, so any other fragments can jam the face, and delay that by over 100 K. Near or below the simulated amounts of O*, DFT's layers rebuild the face or react, so their saturation is unsure, and a real face may go on reacting.", "r²SCAN+rVV10": 523.0, "RPBE": 473.0}, {"member": "Ni(iPr-amd)2", "note": "No temperature can be given in rev-vdW-DF2, r²SCAN+rVV10, optB88-vdW and RPBE. At 575 to 625 °C in rev-vdW-DF2; 575 to 625 °C in optB88-vdW the deposit rises in step with the precursor's dose, though the precursor alone deposits almost nothing. That run has only the shared steps, and may crowd the precursor's own O, N or Si differently, so either result may be false. As the precursor lands, a ligand already lets go of much of its hold on the metal, so its binding includes that, and its first barriers aren't those of the whole molecule. Whether a search finds such a form is partly chance, and can make similar precursors' binding differ by over 2 eV. The precursor's carbon has no sink in the model's main runs, so any that stays shuts the face, and limits the growth by assumption. A lack of deposition by the precursor alone, or a window's upper end, is therefore no sign that it's stable. In the other limit, if its carbon can also become graphite with no barrier, which may be too easy, the precursor alone still stops up to 650 °C in rev-vdW-DF2. Other residues, or fragments that don't reach bare C, can still shut the face, so that is no sign of stability either. Near or below the simulated amounts of N*, DFT's layers rebuild the face or react, so their saturation is unsure, and a real face may go on reacting."}, {"member": "Ni(iPr-dad)2", "note": "No temperature can be given in rev-vdW-DF2, r²SCAN+rVV10, optB88-vdW and RPBE. As the precursor lands, a ligand already lets go of much of its hold on the metal, so its binding includes that, and its first barriers aren't those of the whole molecule. Whether a search finds such a form is partly chance, and can make similar precursors' binding differ by over 2 eV. The precursor's carbon has no sink in the model's main runs, so any that stays shuts the face, and limits the growth by assumption. A lack of deposition by the precursor alone, or a window's upper end, is therefore no sign that it's stable. In the other limit, if its carbon can also become graphite with no barrier, which may be too easy, the precursor alone still stops up to 650 °C in rev-vdW-DF2. Other residues, or fragments that don't reach bare C, can still shut the face, so that is no sign of stability either."}, {"member": "Ni(tmeda)Cl2", "note": "No temperature can be given in rev-vdW-DF2, r²SCAN+rVV10, optB88-vdW and RPBE. As the precursor lands, a ligand already lets go of much of its hold on the metal, so its binding includes that, and its first barriers aren't those of the whole molecule. Whether a search finds such a form is partly chance, and can make similar precursors' binding differ by over 2 eV. The precursor's carbon has no sink in the model's main runs, so any that stays shuts the face, and limits the growth by assumption. A lack of deposition by the precursor alone, or a window's upper end, is therefore no sign that it's stable. In the other limit, if its carbon can also become graphite with no barrier, which may be too easy, the precursor alone still stops up to 650 °C in rev-vdW-DF2. Other residues, or fragments that don't reach bare C, can still shut the face, so that is no sign of stability either. Each functional takes free Ni(tmeda)Cl2 at its own lowest spin, with 0 unpaired electrons in rev-vdW-DF2, but 2 in r²SCAN+rVV10 and 2 in RPBE. On the face they all began from rev-vdW-DF2's spin, so one that favours another may bind it too weakly, by up to several tenths of an eV."}, {"member": "NiCp(NO)", "note": "No temperature can be given in rev-vdW-DF2, r²SCAN+rVV10, optB88-vdW and RPBE. Any metal from the precursor by itself grows at this compound face's rates, though it would soon cover the face, so such growth may be false. The precursor's carbon has no sink in the model's main runs, so any that stays shuts the face, and limits the growth by assumption. A lack of deposition by the precursor alone, or a window's upper end, is therefore no sign that it's stable. In the other limit, if its carbon can also become graphite with no barrier, which may be too easy, the precursor alone still stops up to 650 °C in rev-vdW-DF2. Other residues, or fragments that don't reach bare C, can still shut the face, so that is no sign of stability either. Near or below the simulated amounts of N* and O*, DFT's layers rebuild the face or react, so their saturation is unsure, and a real face may go on reacting."}, {"member": "NiCp2", "note": "No temperature can be given in RPBE. With shared crowding, 773 K. The precursor's carbon has no sink in the model's main runs, so any that stays shuts the face, and limits the growth by assumption. A lack of deposition by the precursor alone, or a window's upper end, is therefore no sign that it's stable. In the other limit, if its carbon can also become graphite with no barrier, which may be too easy, the precursor alone first goes on depositing at 450 °C in rev-vdW-DF2. Only bare C atoms and chains become graphite, so any other fragments can jam the face, and delay that by over 100 K.", "rev-vdW-DF2": 723.0, "optB88-vdW": 698.0}]}, {"quantity": "the width of the film's window of self-limited growth up to 400 °C, in K (25 for each temperature in it)", "methods_and_checks": ["Our own mean-field simulations of thermal ALD on one face of the film, every 25 °C from 50 to 650 °C, with rate constants from plane-wave DFT: rev-vdW-DF2's structures and vibrations, and each functional's single points. Doses are 10 Pa of the precursor for 2 s and 100 Pa of each co-reactant for 10 s. optB88-vdW is close kin to rev-vdW-DF2, and RPBE has no dispersion, which can give a molecule a false barrier to landing. The model has only the film's own surface and buries free carbon only where a quantity says so, so it can miss the decomposition that ends a real window. It assumes that by-products never return, so that an uphill cycle can run, that a dose of Si or B limits itself, and that just one layer of a compound film can react in a cycle, and mixes freely. It also assumes that H and a co-reactant's own species don't crowd the precursor's, though in DFT's layers they do. Many windows rest on that, so a note gives rev-vdW-DF2's value with shared crowding where it differs. Each cycle has its own list of steps, whose choice can change a carbon-bearing precursor's growth hundreds of times, and decide whether there is any. A full layer can jam, since a step's products need their whole size in it, which can give a false lack of growth. Growth can be very sensitive to those sizes: making one residue 7% smaller cut one cycle's a hundredfold, and giving fragments that differ only in H their own sizes, in place of one, moved some onsets by over 200 K, in several functionals alike. Growth counts as the film's where it's near its composition, the precursor doesn't go on depositing with its residues, and no one foreign solid stays favoured, with over one atom a nm² of its foreign elements on the face, through all the doses (in unlimited growth, the precursor's) of the last cycle, or of most of the last ones where they swing. One usually is after some dose, so a real film may be impure. Growth doesn't count as self-limited where a longer dose of the precursor, or of a co-reactant with Al or Zn, was found to raise the deposit steeply, to several layers. All four functionals put every checked deposition from a halide, a carbonyl or RuO4 too far uphill, by about half of its enthalpy's mean size, so a lack of growth, or etching, may be false even where they agree. This model missed our pass mark against published processes (70% of each outcome right, and temperatures within 50 K, better than guessing their median and 75% in order). So did an earlier version, whose cases guided its changes. It ran at its own doses, on flat faces, and is fitted to no case, but wasn't built blind to any. Growth counted, self-limited or not, at any temperature that the paper tried, unless one foreign solid stayed favoured. The figures are rev-vdW-DF2's. Its new cases are too few for a pass. Of 6 processes that grew the metal, it grew it in 3, but all of those are just old cases with one more dose. In 6 that grew an oxide or a nitride, it grew no metal, but nothing else either. For 7 precursors, its temperatures of decomposition were a mean 219 K from the published ones (42% of the absolute temperature; +162 K with its sign), or 120 K (23%; +40 K) if their carbon can become graphite, against 85 K for guessing their median. Many of the published ones are only upper bounds, and one is disputed. On the old cases, which are no test of the changes, it grew the metal in 19 of the 24 that did (RPBE in 4, and rev-vdW-DF2 in 2 if every adsorbate crowds every other), and wrongly in 3 of the 11 that didn't. It was off by 78 K (16%; +58 K) in 18 lowest reported temperatures of growth, against 47 K for guessing, and by 267 K (50%; +255 K) in 8 of decomposition, or 126 K (24%; +37 K) with graphite, against 86 K. Temperatures outside 50 to 650 °C count as those ends, and without graphite 9 of the 15 precursors didn't decompose below 650 °C. Most of the processes that grew the metal burn the ligands of Ru, Rh or Ir, and none confirms the model's growth from a chloride, or of a silicide or an aluminide. The model also missed our pass mark on published processes for Co, Cu, Ni, Pt, W and four nitrides, with no silicide or aluminide among them. They were listed beforehand, but the model was then changed after runs on closely related cycles, and a few weren't calculated. In rev-vdW-DF2 it grew the metal in 13 of 15 that did (7 if every adsorbate crowds every other, and 4 in RPBE), though two of those were only a Cu precursor's own decomposition. The count stayed at 13 until more of nitrogen's steps were added, which made it 14, but that came after these results had been seen, so the gain is no test. It grew the metal in just 2 of 12 more that had been set aside as poorer tests. It grew a conducting nitride in 2 of 10 that did, and only from 450 °C. Of 28 that gave an oxide, another nitride or nothing, it wrongly grew the conductor in 11 (4 with that crowding), and nothing in 14. With O₂ or O₃ as the only co-reactant, all 12 processes of Co, Cu, Ni and W really gave oxides, but it gave the metal in 7. It was off by a mean 122 K (23% of the absolute temperature; +89 K with its sign) in 11 lowest reported temperatures of growth, most of all on the nitrides, against 79 K for guessing their median. In 11 temperatures of decomposition, many only bounds and none on Cu or Ni, it was off by 264 K (51%; +264 K), or 135 K (26%; +84 K) with graphite, against 66 K. Those figures count as 650 °C the 2 that didn't grow below that, and the 7 that didn't decompose (1 with graphite)."], "members": [{"member": "Ni(CH2CHCH2)2", "note": "Any metal from the precursor by itself grows at this compound face's rates, though it would soon cover the face, so such growth may be false. As the precursor lands, a ligand already lets go of much of its hold on the metal, so its binding includes that, and its first barriers aren't those of the whole molecule. Whether a search finds such a form is partly chance, and can make similar precursors' binding differ by over 2 eV. The precursor's carbon has no sink in the model's main runs, so any that stays shuts the face, and limits the growth by assumption. A lack of deposition by the precursor alone, or a window's upper end, is therefore no sign that it's stable. In the other limit, if its carbon can also become graphite with no barrier, which may be too easy, the precursor alone first goes on depositing at 375 °C in rev-vdW-DF2. Only bare C atoms and chains become graphite, so any other fragments can jam the face, and delay that by over 100 K. At 350 °C in r²SCAN+rVV10, where no growth is given, Ni starts to deposit within 200 more cycles, though perhaps not as the pure film. A functional was run so long at one temperature at most, so growth may start late at others too. At 150 to 175 °C in RPBE the cycles don't settle, but swing, and their mean is given. Such swings need the model's uniform layer, and may not be real. In rev-vdW-DF2 at 400 °C a dose converts or removes nearly all of the main solid in the one layer within reach, so with a deeper reach it might go on.", "rev-vdW-DF2": 0.0, "r²SCAN+rVV10": 0.0, "optB88-vdW": 0.0, "RPBE": 0.0}, {"member": "Ni(CH2CHCH2)Cp", "note": "Any metal from the precursor by itself grows at this compound face's rates, though it would soon cover the face, so such growth may be false. The precursor's carbon has no sink in the model's main runs, so any that stays shuts the face, and limits the growth by assumption. A lack of deposition by the precursor alone, or a window's upper end, is therefore no sign that it's stable. Only bare C atoms and chains become graphite, so any other fragments can jam the face, and delay that by over 100 K. At 375 to 400 °C in rev-vdW-DF2; 400 °C in optB88-vdW the cycles don't settle, but swing, and their mean is given. Such swings need the model's uniform layer, and may not be real.", "rev-vdW-DF2": 0.0, "r²SCAN+rVV10": 0.0, "optB88-vdW": 0.0, "RPBE": 0.0}, {"member": "Ni(CO)4", "note": "Any metal from the precursor by itself grows at this compound face's rates, though it would soon cover the face, so such growth may be false. The precursor's carbon has no sink in the model's main runs, so any that stays shuts the face, and limits the growth by assumption. A lack of deposition by the precursor alone, or a window's upper end, is therefore no sign that it's stable. In the other limit, if its carbon can also become graphite with no barrier, which may be too easy, the precursor alone first goes on depositing at 75 °C in rev-vdW-DF2. Only bare C atoms and chains become graphite, so any other fragments can jam the face, and delay that by over 100 K. ", "rev-vdW-DF2": 0.0, "r²SCAN+rVV10": 0.0, "optB88-vdW": 0.0, "RPBE": 0.0}, {"member": "Ni(EtCp)2", "note": "The precursor's carbon has no sink in the model's main runs, so any that stays shuts the face, and limits the growth by assumption. A lack of deposition by the precursor alone, or a window's upper end, is therefore no sign that it's stable. In the other limit, if its carbon can also become graphite with no barrier, which may be too easy, the precursor alone first goes on depositing at 400 °C in rev-vdW-DF2. Only bare C atoms and chains become graphite, so any other fragments can jam the face, and delay that by over 100 K. Near or below the simulated amounts of N*, DFT's layers rebuild the face or react, so their saturation is unsure, and a real face may go on reacting.", "rev-vdW-DF2": 0.0, "r²SCAN+rVV10": 0.0, "optB88-vdW": 0.0, "RPBE": 0.0}, {"member": "Ni(Me-amd)2", "note": "Any metal from the precursor by itself grows at this compound face's rates, though it would soon cover the face, so such growth may be false. As the precursor lands, a ligand already lets go of much of its hold on the metal, so its binding includes that, and its first barriers aren't those of the whole molecule. Whether a search finds such a form is partly chance, and can make similar precursors' binding differ by over 2 eV. The precursor's carbon has no sink in the model's main runs, so any that stays shuts the face, and limits the growth by assumption. A lack of deposition by the precursor alone, or a window's upper end, is therefore no sign that it's stable. In the other limit, if its carbon can also become graphite with no barrier, which may be too easy, the precursor alone first goes on depositing at 100 °C in rev-vdW-DF2. Only bare C atoms and chains become graphite, so any other fragments can jam the face, and delay that by over 100 K. At 225 °C in r²SCAN+rVV10, where no growth is given, Ni starts to deposit within 200 more cycles, though perhaps not as the pure film. A functional was run so long at one temperature at most, so growth may start late at others too. Near or below the simulated amounts of C* and N*, DFT's layers rebuild the face or react, so their saturation is unsure, and a real face may go on reacting.", "rev-vdW-DF2": 0.0, "r²SCAN+rVV10": 0.0, "optB88-vdW": 0.0, "RPBE": 0.0}, {"member": "Ni(PF3)4", "rev-vdW-DF2": 0.0, "r²SCAN+rVV10": 0.0, "optB88-vdW": 0.0, "RPBE": 0.0}, {"member": "Ni(acac)2", "note": "As the precursor lands, a ligand already lets go of much of its hold on the metal, so its binding includes that, and its first barriers aren't those of the whole molecule. Whether a search finds such a form is partly chance, and can make similar precursors' binding differ by over 2 eV. The precursor's carbon has no sink in the model's main runs, so any that stays shuts the face, and limits the growth by assumption. A lack of deposition by the precursor alone, or a window's upper end, is therefore no sign that it's stable. In the other limit, if its carbon can also become graphite with no barrier, which may be too easy, the precursor alone still stops up to 650 °C in rev-vdW-DF2. Other residues, or fragments that don't reach bare C, can still shut the face, so that is no sign of stability either. Near or below the simulated amounts of O*, DFT's layers rebuild the face or react, so their saturation is unsure, and a real face may go on reacting.", "rev-vdW-DF2": 0.0, "r²SCAN+rVV10": 0.0, "optB88-vdW": 0.0, "RPBE": 0.0}, {"member": "Ni(dmap)2", "note": "Any metal from the precursor by itself grows at this compound face's rates, though it would soon cover the face, so such growth may be false. As the precursor lands, a ligand already lets go of much of its hold on the metal, so its binding includes that, and its first barriers aren't those of the whole molecule. Whether a search finds such a form is partly chance, and can make similar precursors' binding differ by over 2 eV. The precursor's carbon has no sink in the model's main runs, so any that stays shuts the face, and limits the growth by assumption. A lack of deposition by the precursor alone, or a window's upper end, is therefore no sign that it's stable. In the other limit, if its carbon can also become graphite with no barrier, which may be too easy, the precursor alone first goes on depositing at 225 °C in rev-vdW-DF2. Only bare C atoms and chains become graphite, so any other fragments can jam the face, and delay that by over 100 K. Only thresholds tell the two apart, so it may still rise in step with the dose. At 125 °C in RPBE the cycles don't settle, but swing, and their mean is given. Such swings need the model's uniform layer, and may not be real. Near or below the simulated amounts of O*, DFT's layers rebuild the face or react, so their saturation is unsure, and a real face may go on reacting.", "rev-vdW-DF2": 0.0, "r²SCAN+rVV10": 0.0, "optB88-vdW": 0.0, "RPBE": 25.0}, {"member": "Ni(iPr-amd)2", "note": "At 575 to 625 °C in rev-vdW-DF2; 575 to 625 °C in optB88-vdW the deposit rises in step with the precursor's dose, though the precursor alone deposits almost nothing. That run has only the shared steps, and may crowd the precursor's own O, N or Si differently, so either result may be false. As the precursor lands, a ligand already lets go of much of its hold on the metal, so its binding includes that, and its first barriers aren't those of the whole molecule. Whether a search finds such a form is partly chance, and can make similar precursors' binding differ by over 2 eV. The precursor's carbon has no sink in the model's main runs, so any that stays shuts the face, and limits the growth by assumption. A lack of deposition by the precursor alone, or a window's upper end, is therefore no sign that it's stable. In the other limit, if its carbon can also become graphite with no barrier, which may be too easy, the precursor alone still stops up to 650 °C in rev-vdW-DF2. Other residues, or fragments that don't reach bare C, can still shut the face, so that is no sign of stability either. At 325 °C in RPBE, where no growth is given, Ni starts to deposit within 200 more cycles, though perhaps not as the pure film. A functional was run so long at one temperature at most, so growth may start late at others too. Near or below the simulated amounts of N*, DFT's layers rebuild the face or react, so their saturation is unsure, and a real face may go on reacting.", "rev-vdW-DF2": 0.0, "r²SCAN+rVV10": 0.0, "optB88-vdW": 0.0, "RPBE": 0.0}, {"member": "Ni(iPr-dad)2", "note": "As the precursor lands, a ligand already lets go of much of its hold on the metal, so its binding includes that, and its first barriers aren't those of the whole molecule. Whether a search finds such a form is partly chance, and can make similar precursors' binding differ by over 2 eV. The precursor's carbon has no sink in the model's main runs, so any that stays shuts the face, and limits the growth by assumption. A lack of deposition by the precursor alone, or a window's upper end, is therefore no sign that it's stable. In the other limit, if its carbon can also become graphite with no barrier, which may be too easy, the precursor alone still stops up to 650 °C in rev-vdW-DF2. Other residues, or fragments that don't reach bare C, can still shut the face, so that is no sign of stability either.", "rev-vdW-DF2": 0.0, "r²SCAN+rVV10": 0.0, "optB88-vdW": 0.0, "RPBE": 0.0}, {"member": "Ni(tmeda)Cl2", "note": "As the precursor lands, a ligand already lets go of much of its hold on the metal, so its binding includes that, and its first barriers aren't those of the whole molecule. Whether a search finds such a form is partly chance, and can make similar precursors' binding differ by over 2 eV. The precursor's carbon has no sink in the model's main runs, so any that stays shuts the face, and limits the growth by assumption. A lack of deposition by the precursor alone, or a window's upper end, is therefore no sign that it's stable. In the other limit, if its carbon can also become graphite with no barrier, which may be too easy, the precursor alone still stops up to 650 °C in rev-vdW-DF2. Other residues, or fragments that don't reach bare C, can still shut the face, so that is no sign of stability either. Each functional takes free Ni(tmeda)Cl2 at its own lowest spin, with 0 unpaired electrons in rev-vdW-DF2, but 2 in r²SCAN+rVV10 and 2 in RPBE. On the face they all began from rev-vdW-DF2's spin, so one that favours another may bind it too weakly, by up to several tenths of an eV. Only thresholds tell the two apart, so it may still rise in step with the dose. At 400 °C in RPBE the cycles don't settle, but swing, and their mean is given. Such swings need the model's uniform layer, and may not be real. In rev-vdW-DF2 at 325 to 400 °C a dose converts or removes nearly all of the main solid in the one layer within reach, so with a deeper reach it might go on.", "rev-vdW-DF2": 0.0, "r²SCAN+rVV10": 0.0, "optB88-vdW": 0.0, "RPBE": 0.0}, {"member": "NiCl2", "note": "For this halide the functionals may err downhill. rev-vdW-DF2's enthalpy of NiCl2(g) → Ni(s) + Cl2(g) at 25 °C is 0.29 eV, 63% under CCSD(T)'s 0.78 (which uses the metal's measured sublimation), and optB88-vdW's is near it. So their growth, above all by the precursor alone, may be false or begin too cold. Any metal from the precursor by itself grows at this compound face's rates, though it would soon cover the face, so such growth may be false. In rev-vdW-DF2 NiCl2's dose is over 10,000 times its vapour pressure at 50 to 275 °C, so it would probably just condense there. The model doesn't let it, so any growth there may be false. At 400 °C in RPBE the cycles don't settle, but swing, and their mean is given. Such swings need the model's uniform layer, and may not be real.", "rev-vdW-DF2": 0.0, "r²SCAN+rVV10": 0.0, "optB88-vdW": 0.0, "RPBE": 0.0}, {"member": "NiCp(NO)", "note": "Any metal from the precursor by itself grows at this compound face's rates, though it would soon cover the face, so such growth may be false. The precursor's carbon has no sink in the model's main runs, so any that stays shuts the face, and limits the growth by assumption. A lack of deposition by the precursor alone, or a window's upper end, is therefore no sign that it's stable. In the other limit, if its carbon can also become graphite with no barrier, which may be too easy, the precursor alone still stops up to 650 °C in rev-vdW-DF2. Other residues, or fragments that don't reach bare C, can still shut the face, so that is no sign of stability either. Near or below the simulated amounts of N* and O*, DFT's layers rebuild the face or react, so their saturation is unsure, and a real face may go on reacting.", "rev-vdW-DF2": 0.0, "r²SCAN+rVV10": 0.0, "optB88-vdW": 0.0, "RPBE": 0.0}, {"member": "NiCp2", "note": "The precursor's carbon has no sink in the model's main runs, so any that stays shuts the face, and limits the growth by assumption. A lack of deposition by the precursor alone, or a window's upper end, is therefore no sign that it's stable. In the other limit, if its carbon can also become graphite with no barrier, which may be too easy, the precursor alone first goes on depositing at 450 °C in rev-vdW-DF2. Only bare C atoms and chains become graphite, so any other fragments can jam the face, and delay that by over 100 K. Near or below the simulated amounts of N*, DFT's layers rebuild the face or react, so their saturation is unsure, and a real face may go on reacting.", "rev-vdW-DF2": 0.0, "r²SCAN+rVV10": 0.0, "optB88-vdW": 0.0, "RPBE": 0.0}], "agreement": {"margin": 25.0, "all methods but RPBE": {"on_each_member's_sign": {"agree": 0, "disagree": 0, "too_close_to_tell": 14}, "on_each_pair's_order": {"agree": 0, "disagree": 0, "too_close_to_tell": 91}}, "all methods": {"on_each_member's_sign": {"agree": 0, "disagree": 0, "too_close_to_tell": 14}, "on_each_pair's_order": {"agree": 0, "disagree": 0, "too_close_to_tell": 91}}, "r²SCAN+rVV10 against rev-vdW-DF2": {"on_each_member's_sign": {"agree": 0, "disagree": 0, "too_close_to_tell": 14}, "on_each_pair's_order": {"agree": 0, "disagree": 0, "too_close_to_tell": 91}, "mean_difference": 0.0, "mean_absolute_difference_as_percent_of_the_mean_size": null, "mean_absolute_difference_in_changes_between_members_as_percent_of_their_mean_size": null}, "optB88-vdW against rev-vdW-DF2": {"on_each_member's_sign": {"agree": 0, "disagree": 0, "too_close_to_tell": 14}, "on_each_pair's_order": {"agree": 0, "disagree": 0, "too_close_to_tell": 91}, "mean_difference": 0.0, "mean_absolute_difference_as_percent_of_the_mean_size": null, "mean_absolute_difference_in_changes_between_members_as_percent_of_their_mean_size": null}, "RPBE against rev-vdW-DF2": {"on_each_member's_sign": {"agree": 0, "disagree": 0, "too_close_to_tell": 14}, "on_each_pair's_order": {"agree": 0, "disagree": 0, "too_close_to_tell": 91}, "mean_difference": 1.79, "mean_absolute_difference_as_percent_of_the_mean_size": null, "mean_absolute_difference_in_changes_between_members_as_percent_of_their_mean_size": null}}}]}